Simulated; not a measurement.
{"material": "P-3m1 Cs₂PtC₂(10-10) on Pnma GeS(001)", "family": "junctions of semiconductors and insulators", "design": {"substrate": "GeS", "film": "Cs2PtC2", "fit": 1}, "method": "One abrupt interface between two stoichiometric slabs in vacuum, at 0 K, with the film strained to the substrate. Indices are on the axes of each space group's standard setting. Each crystal was relaxed beforehand in r²SCAN+rVV10 in VASP. The learned potential PET-MAD ranked its faces and endings, and with D3 chose the arrangement, and but for magnetic metals and some other magnets set the film's thinning and inner displacements and each slab's far face, which DFT holds as they are. r²SCAN+rVV10 in our DFT code (PAW, 480 eV, dipole correction) relaxed up to 6 Å on each side of the interface, and the same atoms of each slab alone, for up to three pairs of endings. The values are those of the pair with the highest work of separation less the cost of its two cuts, which is the potential's less what the bare slabs gain in DFT. Band edges are those of the unstrained bulk crystals in HSE06, plus any spin–orbit shift from r²SCAN in VASP, lined up by the atoms' potentials in each slab's middle, and followed to the interface along any field there.", "check_against_measurements": {"summary": "The valence offsets were compared with published measurements on 103 pairs, whatever face was measured, and the conduction offsets on 40, many of them derived from measured gaps. They were 0.91 and 0.93 eV off (root mean square). Half of the valence offsets were within 0.38 eV, but 19 missed by over 1 eV, and the worst by 3.9 eV. Sorted afterwards, those with a face that is said to be made neutral by a partly filled plane, or with a warning of a field, did no better than predicting no change, and those with a gap of over 6 eV were about 1.2 eV off. The work and the dipole are unchecked. About a fifth of the library was added after this comparison: most of its magnets, ordered alloys and semimetals, every crystal of over 24 atoms, and those with Pr, Nd or a noble gas.", "properties": {"valence offset": {"bar": "missed, with a mean error in a change of 0.92 eV, against a bar of 0.35 and 1.76 for predicting no change", "least_change_taken_as_resolved": "0.95 eV"}, "conduction offset": {"bar": "missed, with a mean error in a change of 0.70 eV, against a bar of 0.35 and 1.42 for predicting no change", "least_change_taken_as_resolved": "0.95 eV"}}}, "warnings": ["Nothing tests how far the two crystals would react in time, or whether this interface could be grown. Other faces, endings or oxygen contents can give very different values."], "caution": "Some of these results are doubtful; see the notes after them.", "substrate": {"formula": "GeS", "space_group": "Pnma", "lattice_lengths_A": [10.519, 3.602, 4.409], "face": "(001)", "cells_in_the_ending": 1, "outer_planes_before_relaxing": "Ge, S₂ at 1.6 Å, Ge at 2.2 Å", "on_the_relaxed_bare_face": "each element's outermost atom lies at a depth of 0.0 Å for Ge and 1.2 Å for S", "hse06_gap_eV": 1.69, "r2scan_rvv10_gap_without_spin_orbit_coupling_eV": 1.3, "spin_orbit_coupling_included": true, "bare_ionisation_energy_eV": 5.11, "bare_electron_affinity_eV": 3.42}, "film": {"formula": "Cs2PtC2", "space_group": "P-3m1", "lattice_lengths_A": [5.638, 5.638, 5.199], "face": "(10-10)", "cells_in_the_ending": 1, "outer_planes_before_relaxing": "Cs, PtC₂ at 1.6 Å", "on_the_relaxed_bare_face": "each element's outermost atom lies at a depth of 0.0 Å for Cs, 1.6 Å for C and 1.6 Å for Pt", "note": "The lattice lengths are the unstrained crystal's, and the bare levels the strained film's.", "hse06_gap_eV": 1.51, "r2scan_rvv10_gap_without_spin_orbit_coupling_eV": 1.31, "spin_orbit_coupling_included": true, "bare_ionisation_energy_eV": 1.69, "bare_electron_affinity_eV": 0.18}, "fit": "4 cells of Cs₂PtC₂(10-10) on 3 of GeS(001), with [0001] along [100], in 113.7 Å² and 220 atoms; the film is strained by +1.2% and −4.2% in the plane and +2.5% along its normal", "values": {"valence_offset_eV": 0.63, "conduction_offset_eV": 0.46, "work_of_separation_J_per_m2": 0.43, "shortest_distance_across_A": 2.48, "interface_dipole_eV": -2.79, "alignment": "staggered (type II), with the lower conduction edge in GeS and the higher valence edge in Cs₂PtC₂"}, "standard_errors": {}, "definitions": {"valence_offset_eV": "The film's valence edge less the substrate's.", "conduction_offset_eV": "The film's conduction edge less the substrate's.", "work_of_separation_J_per_m2": "The energy to part the interface into two relaxed slabs, with the film still strained.", "shortest_distance_across_A": "The shortest distance between an atom of the substrate and one of the film.", "interface_dipole_eV": "How far joining raises the film's levels against the substrate's, from where a common vacuum level puts them."}, "search": ["the learned potential PET-MAD, with D3's dispersion, relaxed 32 placings, and has a work of separation of 0.38 J/m² for this one", "GeS ends, before relaxing and in one cell of its face, in Ge, S₂ at 1.6 Å, Ge at 2.2 Å", "Cs₂PtC₂ ends, before relaxing and in one cell of its face, in Cs, PtC₂ at 1.6 Å"], "other_endings": [], "bonding": "shortest distance across 2.48 Å (Pt–Ge, the film's atom first); contacts within 1.17 times their covalent radii and 0.7 Å of both atoms' shortest: Pt–Ge 1.8 per nm² at 2.48 Å, Cs–S 5.3 per nm² at 3.27–3.70 Å, Cs–Ge 4.4 per nm² at 3.43–3.80 Å", "structure": {"cell_A": [[0.0, 10.519, 0.0], [-10.806, 0.0, 0.0], [0.0, 0.0, 61.44]], "symbols": "Ge S S Ge Ge S S Ge Ge S S Ge Ge S S Ge Ge S S Ge Ge S S Ge Ge S S Ge Ge S S Ge Ge S S Ge Ge S S Ge Ge S S Ge Ge S S Ge Ge S S Ge Ge S S Ge Ge S S Ge Ge S S Ge Ge S S Ge Ge S S Ge Ge S S Ge Ge S S Ge Ge S S Ge Ge S S Ge Ge S S Ge Ge S S Ge Ge S S Ge Ge S S Ge Ge S S Ge Ge S S Ge Ge S S Ge Ge S S Ge Cs Pt C C Cs Cs Pt C C Cs Cs Pt C C Cs Cs Pt C C Cs Cs Pt C C Cs Cs Pt C C Cs Cs Pt C C Cs Cs Pt C C Cs Cs Pt C C Cs Cs Pt C C Cs Cs Pt C C Cs Cs Pt C C Cs Cs Pt C C Cs Cs Pt C C Cs Cs Pt C C Cs Cs Pt C C Cs Cs Pt C C Cs Cs Pt C C Cs Cs Pt C C Cs Cs Pt C C Cs", "substrate_atoms": 120, "positions_from_the_learned_potential_A": [[-4.5, 0.47, 6.67], [-6.3, 1.48, 7.94], [-4.5, 8.92, 7.96], [-6.31, 3.92, 8.43], [-6.3, 9.25, 9.55], [-4.5, 3.63, 10.01], [-6.3, 6.89, 10.14], [-4.5, 1.26, 10.74], [-4.5, 6.58, 11.73], [-6.3, 1.61, 12.33], [-4.5, 8.92, 12.43], [-6.3, 3.96, 12.98], [-6.3, 9.22, 14.03], [-4.5, 3.66, 14.58], [-6.3, 6.85, 14.64], [-4.5, 1.3, 15.19], [-4.5, 6.56, 16.23], [-6.3, 1.59, 16.78], [-4.5, 8.92, 16.84], [-6.3, 3.96, 17.39], [-6.3, 9.22, 18.44], [-4.5, 3.66, 18.99], [-6.3, 6.85, 19.05], [-4.5, 1.3, 19.6], [-4.5, 6.56, 20.64], [-6.3, 1.59, 21.19], [-4.5, 8.92, 21.25], [-6.3, 3.96, 21.8], [-6.3, 9.22, 22.85], [-4.5, 3.66, 23.43], [-6.3, 6.85, 23.52], [-4.5, 1.31, 24.07], [-4.5, 6.5, 25.08], [-6.31, 1.58, 25.71], [-4.5, 8.9, 25.81], [-6.32, 3.94, 26.24], [-6.3, 9.27, 27.35], [-4.5, 3.62, 27.84], [-6.3, 6.77, 28.0], [-4.51, 5.64, 29.1], [-0.89, 0.47, 6.67], [-2.69, 1.48, 7.94], [-0.9, 8.92, 7.96], [-2.7, 3.92, 8.43], [-2.7, 9.25, 9.55], [-0.9, 3.63, 10.01], [-2.7, 6.89, 10.14], [-0.89, 1.26, 10.74], [-0.9, 6.58, 11.73], [-2.69, 1.61, 12.33], [-0.9, 8.92, 12.43], [-2.7, 3.96, 12.98], [-2.7, 9.22, 14.03], [-0.9, 3.66, 14.58], [-2.7, 6.85, 14.64], [-0.9, 1.3, 15.19], [-0.9, 6.56, 16.23], [-2.7, 1.59, 16.78], [-0.9, 8.92, 16.84], [-2.7, 3.96, 17.39], [-2.7, 9.22, 18.44], [-0.9, 3.66, 18.99], [-2.7, 6.85, 19.05], [-0.9, 1.3, 19.6], [-0.9, 6.56, 20.64], [-2.7, 1.59, 21.19], [-0.9, 8.92, 21.25], [-2.7, 3.96, 21.8], [-2.7, 9.22, 22.85], [-0.9, 3.66, 23.42], [-2.7, 6.85, 23.52], [-0.89, 1.31, 24.08], [-0.9, 6.5, 25.09], [-2.69, 1.59, 25.71], [-0.9, 8.91, 25.84], [-2.68, 3.94, 26.25], [-2.7, 9.27, 27.35], [-0.91, 3.63, 27.91], [-2.7, 6.77, 28.02], [-0.89, 5.7, 29.17], [-8.1, 0.47, 6.67], [-9.9, 1.48, 7.94], [-8.1, 8.92, 7.96], [-9.91, 3.92, 8.43], [-9.9, 9.25, 9.55], [-8.11, 3.63, 10.01], [-9.9, 6.89, 10.14], [-8.1, 1.26, 10.74], [-8.1, 6.58, 11.73], [-9.9, 1.61, 12.33], [-8.1, 8.92, 12.43], [-9.91, 3.96, 12.98], [-9.91, 9.22, 14.03], [-8.1, 3.66, 14.58], [-9.91, 6.85, 14.64], [-8.1, 1.3, 15.19], [-8.1, 6.56, 16.23], [-9.91, 1.59, 16.78], [-8.1, 8.92, 16.84], [-9.91, 3.96, 17.39], [-9.91, 9.22, 18.44], [-8.1, 3.66, 18.99], [-9.91, 6.85, 19.05], [-8.1, 1.3, 19.6], [-8.1, 6.56, 20.64], [-9.91, 1.59, 21.19], [-8.1, 8.92, 21.25], [-9.91, 3.96, 21.8], [-9.91, 9.22, 22.85], [-8.11, 3.66, 23.43], [-9.91, 6.85, 23.53], [-8.12, 1.31, 24.08], [-8.1, 6.5, 25.09], [-9.91, 1.59, 25.72], [-8.11, 8.9, 25.83], [-9.91, 3.94, 26.26], [-9.9, 9.18, 27.39], [-8.1, 3.63, 27.9], [-9.9, 6.73, 27.9], [-8.1, 5.7, 29.15], [-9.72, 9.93, 54.77], [-1.62, 6.54, 53.14], [-1.62, 9.8, 53.09], [-1.62, 8.53, 53.12], [-9.72, 7.84, 51.39], [-7.03, 10.3, 49.84], [-9.76, 6.49, 48.14], [-9.7, 9.75, 48.13], [-9.81, 8.49, 48.15], [-1.67, 7.93, 46.45], [-9.73, 10.3, 44.84], [-1.65, 6.49, 43.14], [-1.59, 9.75, 43.13], [-1.71, 8.49, 43.15], [-9.77, 7.93, 41.44], [-7.03, 10.3, 39.83], [-9.76, 6.49, 38.13], [-9.7, 9.75, 38.12], [-9.81, 8.49, 38.14], [-1.69, 8.0, 36.4], [-9.81, 10.47, 34.8], [-1.72, 6.67, 33.14], [-1.72, 9.93, 33.15], [-1.72, 8.66, 33.17], [-9.83, 8.29, 31.29], [-4.31, 9.93, 54.77], [-7.03, 6.54, 53.14], [-7.02, 9.8, 53.09], [-7.02, 8.53, 53.12], [-4.32, 7.84, 51.39], [-1.63, 10.3, 49.84], [-4.36, 6.49, 48.14], [-4.3, 9.75, 48.13], [-4.41, 8.49, 48.15], [-7.07, 7.93, 46.45], [-4.33, 10.3, 44.84], [-7.06, 6.49, 43.14], [-7.0, 9.75, 43.13], [-7.11, 8.49, 43.15], [-4.37, 7.93, 41.44], [-1.63, 10.3, 39.83], [-4.36, 6.49, 38.13], [-4.3, 9.75, 38.12], [-4.41, 8.49, 38.14], [-7.09, 8.01, 36.39], [-4.41, 10.48, 34.81], [-7.12, 6.69, 33.13], [-7.12, 9.95, 33.14], [-7.12, 8.68, 33.16], [-4.41, 8.48, 31.26], [-9.72, 4.68, 54.77], [-1.62, 1.28, 53.14], [-1.62, 4.54, 53.09], [-1.62, 3.27, 53.12], [-9.72, 2.58, 51.39], [-7.03, 5.04, 49.84], [-9.76, 1.23, 48.14], [-9.7, 4.49, 48.13], [-9.81, 3.23, 48.15], [-1.67, 2.67, 46.45], [-9.73, 5.04, 44.84], [-1.65, 1.23, 43.14], [-1.59, 4.49, 43.13], [-1.71, 3.23, 43.15], [-9.77, 2.67, 41.44], [-7.03, 5.04, 39.83], [-9.76, 1.23, 38.13], [-9.7, 4.49, 38.12], [-9.81, 3.23, 38.14], [-1.69, 2.81, 36.4], [-9.8, 5.23, 34.74], [-1.7, 1.41, 33.16], [-1.7, 4.68, 33.12], [-1.69, 3.41, 33.16], [-9.84, 2.93, 31.2], [-4.31, 4.68, 54.77], [-7.03, 1.28, 53.14], [-7.02, 4.54, 53.09], [-7.02, 3.27, 53.12], [-4.32, 2.58, 51.39], [-1.63, 5.04, 49.84], [-4.36, 1.23, 48.14], [-4.3, 4.49, 48.13], [-4.41, 3.23, 48.15], [-7.07, 2.67, 46.45], [-4.33, 5.04, 44.84], [-7.06, 1.23, 43.14], [-7.0, 4.49, 43.13], [-7.11, 3.23, 43.15], [-4.37, 2.67, 41.44], [-1.63, 5.04, 39.83], [-4.36, 1.23, 38.13], [-4.3, 4.49, 38.12], [-4.41, 3.23, 38.14], [-7.09, 2.81, 36.39], [-4.41, 5.25, 34.73], [-7.13, 1.43, 33.14], [-7.12, 4.7, 33.1], [-7.13, 3.42, 33.14], [-4.39, 2.82, 31.36]], "relaxed_positions_A": [[-4.5, 0.47, 6.67], [-6.3, 1.48, 7.94], [-4.5, 8.92, 7.96], [-6.31, 3.92, 8.43], [-6.3, 9.25, 9.55], [-4.5, 3.63, 10.01], [-6.3, 6.89, 10.14], [-4.5, 1.26, 10.74], [-4.5, 6.58, 11.73], [-6.3, 1.61, 12.33], [-4.5, 8.92, 12.43], [-6.3, 3.96, 12.98], [-6.3, 9.22, 14.03], [-4.5, 3.66, 14.58], [-6.3, 6.85, 14.64], [-4.5, 1.3, 15.19], [-4.5, 6.56, 16.23], [-6.3, 1.59, 16.78], [-4.5, 8.92, 16.84], [-6.3, 3.96, 17.39], [-6.3, 9.22, 18.44], [-4.5, 3.66, 18.99], [-6.3, 6.85, 19.05], [-4.5, 1.3, 19.6], [-4.5, 6.56, 20.64], [-6.3, 1.59, 21.19], [-4.5, 8.92, 21.25], [-6.3, 3.96, 21.8], [-6.3, 9.22, 22.85], [-4.5, 3.7, 23.42], [-6.31, 6.86, 23.51], [-4.5, 1.37, 24.13], [-4.5, 6.51, 25.06], [-6.31, 1.7, 25.72], [-4.5, 8.92, 25.78], [-6.41, 4.08, 26.25], [-6.32, 9.27, 27.3], [-4.5, 3.82, 27.71], [-6.32, 6.87, 28.09], [-4.49, 5.74, 29.13], [-0.89, 0.47, 6.67], [-2.69, 1.48, 7.94], [-0.9, 8.92, 7.96], [-2.7, 3.92, 8.43], [-2.7, 9.25, 9.55], [-0.9, 3.63, 10.01], [-2.7, 6.89, 10.14], [-0.89, 1.26, 10.74], [-0.9, 6.58, 11.73], [-2.69, 1.61, 12.33], [-0.9, 8.92, 12.43], [-2.7, 3.96, 12.98], [-2.7, 9.22, 14.03], [-0.9, 3.66, 14.58], [-2.7, 6.85, 14.64], [-0.9, 1.3, 15.19], [-0.9, 6.56, 16.23], [-2.7, 1.59, 16.78], [-0.9, 8.92, 16.84], [-2.7, 3.96, 17.39], [-2.7, 9.22, 18.44], [-0.9, 3.66, 18.99], [-2.7, 6.85, 19.05], [-0.9, 1.3, 19.6], [-0.9, 6.56, 20.64], [-2.7, 1.59, 21.19], [-0.9, 8.92, 21.25], [-2.7, 3.96, 21.8], [-2.7, 9.22, 22.85], [-0.9, 3.71, 23.4], [-2.7, 6.86, 23.51], [-0.87, 1.38, 24.15], [-0.89, 6.56, 25.12], [-2.69, 1.7, 25.73], [-0.94, 8.99, 25.68], [-2.58, 4.08, 26.26], [-2.68, 9.26, 27.29], [-0.96, 3.73, 28.0], [-2.67, 6.87, 28.07], [-0.92, 5.98, 29.54], [-8.1, 0.47, 6.67], [-9.9, 1.48, 7.94], [-8.1, 8.92, 7.96], [-9.91, 3.92, 8.43], [-9.9, 9.25, 9.55], [-8.11, 3.63, 10.01], [-9.9, 6.89, 10.14], [-8.1, 1.26, 10.74], [-8.1, 6.58, 11.73], [-9.9, 1.61, 12.33], [-8.1, 8.92, 12.43], [-9.91, 3.96, 12.98], [-9.91, 9.22, 14.03], [-8.1, 3.66, 14.58], [-9.91, 6.85, 14.64], [-8.1, 1.3, 15.19], [-8.1, 6.56, 16.23], [-9.91, 1.59, 16.78], [-8.1, 8.92, 16.84], [-9.91, 3.96, 17.39], [-9.91, 9.22, 18.44], [-8.1, 3.66, 18.99], [-9.91, 6.85, 19.05], [-8.1, 1.3, 19.6], [-8.1, 6.56, 20.64], [-9.91, 1.59, 21.19], [-8.1, 8.92, 21.25], [-9.91, 3.96, 21.8], [-9.91, 9.22, 22.85], [-8.11, 3.71, 23.4], [-9.9, 6.87, 23.53], [-8.13, 1.38, 24.15], [-8.11, 6.56, 25.12], [-9.9, 1.77, 25.74], [-8.06, 8.99, 25.69], [-9.9, 4.14, 26.5], [-9.91, 9.26, 27.22], [-8.03, 3.75, 27.99], [-9.9, 7.03, 27.99], [-8.04, 5.96, 29.56], [-9.75, 9.84, 53.91], [-1.66, 6.44, 52.28], [-1.65, 9.7, 52.23], [-1.65, 8.43, 52.26], [-9.75, 7.74, 50.53], [-7.06, 10.2, 48.98], [-9.79, 6.39, 47.28], [-9.73, 9.65, 47.27], [-9.85, 8.39, 47.29], [-1.7, 7.83, 45.59], [-9.76, 10.2, 43.98], [-1.69, 6.39, 42.28], [-1.63, 9.65, 42.27], [-1.74, 8.39, 42.29], [-9.8, 7.83, 40.58], [-7.06, 10.2, 38.97], [-9.79, 6.39, 37.27], [-9.73, 9.65, 37.26], [-9.85, 8.39, 37.28], [-1.72, 7.83, 35.53], [-9.84, 10.37, 34.15], [-1.65, 6.21, 31.9], [-1.74, 9.46, 32.37], [-1.71, 8.2, 32.19], [-9.83, 9.13, 30.68], [-4.35, 9.84, 53.91], [-7.06, 6.44, 52.28], [-7.06, 9.7, 52.23], [-7.06, 8.43, 52.26], [-4.35, 7.74, 50.53], [-1.66, 10.2, 48.98], [-4.39, 6.39, 47.28], [-4.33, 9.65, 47.27], [-4.44, 8.39, 47.29], [-7.1, 7.83, 45.59], [-4.36, 10.2, 43.98], [-7.09, 6.39, 42.28], [-7.03, 9.65, 42.27], [-7.15, 8.39, 42.29], [-4.4, 7.83, 40.58], [-1.66, 10.2, 38.97], [-4.39, 6.39, 37.27], [-4.33, 9.65, 37.26], [-4.44, 8.39, 37.28], [-7.13, 7.83, 35.53], [-4.43, 10.31, 34.12], [-7.22, 6.19, 31.89], [-7.14, 9.43, 32.37], [-7.17, 8.17, 32.18], [-4.44, 8.85, 30.58], [-9.75, 4.58, 53.91], [-1.66, 1.18, 52.28], [-1.65, 4.44, 52.23], [-1.65, 3.18, 52.26], [-9.75, 2.48, 50.53], [-7.06, 4.94, 48.98], [-9.79, 1.14, 47.28], [-9.73, 4.39, 47.27], [-9.85, 3.13, 47.29], [-1.7, 2.57, 45.59], [-9.76, 4.94, 43.98], [-1.69, 1.14, 42.28], [-1.63, 4.39, 42.27], [-1.74, 3.13, 42.29], [-9.8, 2.57, 40.58], [-7.06, 4.94, 38.97], [-9.79, 1.14, 37.27], [-9.73, 4.39, 37.26], [-9.85, 3.13, 37.28], [-1.73, 2.69, 35.6], [-9.83, 5.04, 33.84], [-1.74, 0.94, 32.44], [-1.72, 4.19, 32.16], [-1.74, 2.94, 32.35], [-9.86, 2.57, 30.56], [-4.35, 4.58, 53.91], [-7.06, 1.18, 52.28], [-7.06, 4.44, 52.23], [-7.06, 3.18, 52.26], [-4.35, 2.48, 50.53], [-1.66, 4.94, 48.98], [-4.39, 1.14, 47.28], [-4.33, 4.39, 47.27], [-4.44, 3.13, 47.29], [-7.1, 2.57, 45.59], [-4.36, 4.94, 43.98], [-7.09, 1.14, 42.28], [-7.03, 4.39, 42.27], [-7.15, 3.13, 42.29], [-4.4, 2.57, 40.58], [-1.66, 4.94, 38.97], [-4.39, 1.14, 37.27], [-4.33, 4.39, 37.26], [-4.44, 3.13, 37.28], [-7.12, 2.69, 35.59], [-4.43, 5.06, 33.74], [-7.13, 0.91, 32.43], [-7.14, 4.17, 32.14], [-7.13, 2.92, 32.33], [-4.41, 2.27, 30.59]], "largest_force_eV_per_A": 0.069}, "notes_on_the_results": {"warnings": ["The joined cell has rearranged, moving an atom of Cs in Cs₂PtC₂ by 1.3 Å, and another search could end elsewhere."]}, "run_times": ["structure search with the learned potential PET-MAD and D3 (220 atoms): 440 s on 16 vCPUs (AMD EPYC).", "r²SCAN+rVV10 potentials and edges of a bulk crystal in our DFT code, 2 runs (5 to 8 atoms): 6 s each on 16 vCPUs (AMD EPYC, Intel Xeon).", "HSE06 band edges of a bulk crystal in our DFT code, 2 runs (5 to 8 atoms): 6 to 8 s each on 16 vCPUs (AMD EPYC).", "r²SCAN+rVV10 relaxation of a slab in our DFT code, 5 runs (100 to 220 atoms): 149 to 4,610 s each on 16 vCPUs (Intel Xeon).", "r²SCAN+rVV10 single point of a slab in our DFT code, 3 runs (100 to 220 atoms): 103 to 504 s each on 16 vCPUs (Intel Xeon)."]}